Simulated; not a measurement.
{"series": "The 180° wall on (010), with the tetragonal pattern kept and the polar layers in register, moving so that each oxygen stays within its own tetrahedron of cations, in HfO₂, on its own relaxed lattice, with a defect at (0.25, 0.75, 0.25) of the non-polar parent's cell, in a supercell of 432 sites", "what_changes": "the defect", "about": "These values are gathered from the members' own records, and the series may have further members that aren't given here. A pair of members is compared in the methods that have both. The methods disagree on it if two put it in opposite orders, each by more than any stated margin, and it's otherwise too close to tell if one is within that margin. Signs are counted likewise. A percentage is null where the mean size is within the margin. Agreement between methods doesn't show that they're right.", "quantities": [{"quantity": "the defect's binding energy to the wall, in eV", "methods_and_checks": ["Plane-wave PAW DFT at 0 K in the DFT code. The structures are r²SCAN+rVV10's, and the other methods are single points on those, scaled to their own lattices. No measured binding energy was found. In cells of 1.5 to 2.25 times the area, those of 54 cases in wurtzites changed on average by 7% of their mean size (one more took another form), three in PbTiO₃ by 27% and nine in HfO₂ by 23%."], "members": [{"member": "N in place of O, with a charge of −1", "r²SCAN+rVV10": 0.125, "r²SCAN": 0.129, "PBEsol": 0.139, "HSE06": 0.156}, {"member": "a vacancy of O, with a charge of +2", "r²SCAN+rVV10": 0.369, "r²SCAN": 0.325, "PBEsol": 0.33, "HSE06": 0.338}], "agreement": {"margin": 0.02, "all methods": {"on_each_member's_sign": {"agree": 2, "disagree": 0}, "on_each_pair's_order": {"agree": 1, "disagree": 0}}, "r²SCAN against r²SCAN+rVV10": {"on_each_member's_sign": {"agree": 2, "disagree": 0}, "on_each_pair's_order": {"agree": 1, "disagree": 0}, "mean_difference": -0.02, "mean_absolute_difference_as_percent_of_the_mean_size": 9.7, "mean_absolute_difference_in_changes_between_members_as_percent_of_their_mean_size": 19.7}, "PBEsol against r²SCAN+rVV10": {"on_each_member's_sign": {"agree": 2, "disagree": 0}, "on_each_pair's_order": {"agree": 1, "disagree": 0}, "mean_difference": -0.0125, "mean_absolute_difference_as_percent_of_the_mean_size": 10.7, "mean_absolute_difference_in_changes_between_members_as_percent_of_their_mean_size": 21.7}, "HSE06 against r²SCAN+rVV10": {"on_each_member's_sign": {"agree": 2, "disagree": 0}, "on_each_pair's_order": {"agree": 1, "disagree": 0}, "mean_difference": 0.0, "mean_absolute_difference_as_percent_of_the_mean_size": 12.6, "mean_absolute_difference_in_changes_between_members_as_percent_of_their_mean_size": 25.4}}}, {"quantity": "the barrier of the step through the defect, as the mean of its two directions, less the clean wall's, in eV"}, {"quantity": "the highest climb to pass the defect, in the harder direction, less the clean wall's barrier, in eV"}]}